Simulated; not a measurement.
{"material": "Pca2₁ HfO₂(100) on P4/mbm KAlF₄(001)", "family": "junctions of semiconductors and insulators", "design": {"substrate": "KAlF4", "film": "HfO2 Pca2_1", "fit": 1}, "method": "One abrupt interface between two stoichiometric slabs in vacuum, at 0 K, with the film strained to the substrate. Indices are on the axes of each space group's standard setting. Each crystal was relaxed beforehand in r²SCAN+rVV10 in VASP. The learned potential PET-MAD ranked its faces and endings, and with D3 chose the arrangement, and but for magnetic metals and some other magnets set the film's thinning and inner displacements and each slab's far face, which DFT holds as they are. r²SCAN+rVV10 in our DFT code (PAW, 480 eV, dipole correction) relaxed up to 6 Å on each side of the interface, and the same atoms of each slab alone, for up to three pairs of endings. The values are those of the pair with the highest work of separation less the cost of its two cuts, which is the potential's less what the bare slabs gain in DFT. Band edges are those of the unstrained bulk crystals in HSE06, plus any spin–orbit shift from r²SCAN in VASP, lined up by the atoms' potentials in each slab's middle, and followed to the interface along any field there.", "check_against_measurements": {"summary": "The valence offsets were compared with published measurements on 103 pairs, whatever face was measured, and the conduction offsets on 40, many of them derived from measured gaps. They were 0.91 and 0.93 eV off (root mean square). Half of the valence offsets were within 0.38 eV, but 19 missed by over 1 eV, and the worst by 3.9 eV. Sorted afterwards, those with a face that is said to be made neutral by a partly filled plane, or with a warning of a field, did no better than predicting no change, and those with a gap of over 6 eV were about 1.2 eV off. The work and the dipole are unchecked. About a fifth of the library was added after this comparison: most of its magnets, ordered alloys and semimetals, every crystal of over 24 atoms, and those with Pr, Nd or a noble gas.", "properties": {"valence offset": {"bar": "missed, with a mean error in a change of 0.92 eV, against a bar of 0.35 and 1.76 for predicting no change", "least_change_taken_as_resolved": "0.95 eV"}, "conduction offset": {"bar": "missed, with a mean error in a change of 0.70 eV, against a bar of 0.35 and 1.42 for predicting no change", "least_change_taken_as_resolved": "0.95 eV"}}}, "warnings": ["Nothing tests how far the two crystals would react in time, or whether this interface could be grown. Other faces, endings or oxygen contents can give very different values."], "caution": "Some of these results are doubtful; see the notes after them.", "substrate": {"formula": "KAlF4", "space_group": "P4/mbm", "lattice_lengths_A": [4.982, 4.982, 6.124], "face": "(001)", "cells_in_the_ending": 1, "outer_planes_before_relaxing": "K, F₂ at 1.3 Å (the cut goes through a plane of K₂, and leaves it partly filled, with K)", "on_the_relaxed_bare_face": "each element's outermost atom lies at a depth of 0.0 Å for K, 0.6 Å for F and 2.4 Å for Al", "hse06_gap_eV": 9.7, "r2scan_rvv10_gap_without_spin_orbit_coupling_eV": 8.24, "spin_orbit_coupling_included": false, "bare_ionisation_energy_eV": 7.91, "bare_electron_affinity_eV": -1.78}, "film": {"formula": "HfO2", "space_group": "Pca2_1", "lattice_lengths_A": [5.223, 5.015, 5.037], "face": "(100)", "cells_in_the_ending": 1, "outer_planes_before_relaxing": "O, O at 0.5 Å, Hf at 1.1 Å, Hf at 1.4 Å (the cut goes through a plane of O₂, and leaves it partly filled, with O)", "on_the_relaxed_bare_face": "each element's outermost atom lies at a depth of 0.0 Å for O and 0.9 Å for Hf", "note": "The lattice lengths are the unstrained crystal's, and the bare levels the strained film's.", "hse06_gap_eV": 6.04, "r2scan_rvv10_gap_without_spin_orbit_coupling_eV": 4.95, "spin_orbit_coupling_included": true, "bare_ionisation_energy_eV": 8.79, "bare_electron_affinity_eV": 2.75}, "fit": "1 cell of HfO₂(100) on 1 of KAlF₄(001), with [001] along [100], in 24.8 Å² and 78 atoms; the film is strained by −0.7% and −1.1% in the plane and +0.8% along its normal", "values": {"valence_offset_eV": -0.1, "conduction_offset_eV": -3.76, "work_of_separation_J_per_m2": 0.29, "shortest_distance_across_A": 2.8, "interface_dipole_eV": 0.77, "alignment": "between types I and II, as the two valence edges are nearly level"}, "standard_errors": {}, "definitions": {"valence_offset_eV": "The film's valence edge less the substrate's.", "conduction_offset_eV": "The film's conduction edge less the substrate's.", "work_of_separation_J_per_m2": "The energy to part the interface into two relaxed slabs, with the film still strained.", "shortest_distance_across_A": "The shortest distance between an atom of the substrate and one of the film.", "interface_dipole_eV": "How far joining raises the film's levels against the substrate's, from where a common vacuum level puts them."}, "search": ["the learned potential PET-MAD, with D3's dispersion, relaxed 32 placings, and has a work of separation of 0.37 J/m² for this one", "KAlF₄ ends, before relaxing and in one cell of its face, in K, F₂ at 1.3 Å (the cut goes through a plane of K₂, and leaves it partly filled, with K)", "HfO₂ ends, before relaxing and in one cell of its face, in O, O at 0.5 Å, Hf at 1.1 Å, Hf at 1.4 Å (the cut goes through a plane of O₂, and leaves it partly filled, with O)"], "other_endings": [], "bonding": "shortest distance across 2.80 Å (O–K, the film's atom first); contacts within 1.17 times their covalent radii and 0.7 Å of both atoms' shortest: O–K 8.1 per nm² at 2.80–2.81 Å", "structure": {"cell_A": [[4.982, 0.0, 0.0], [0.0, 4.982, 0.0], [0.0, 0.0, 50.4]], "symbols": "K F F Al Al F F F F F F K K F F Al Al F F F F F F K K F F Al Al F F F F F F K O O Hf Hf O O O O Hf Hf O O O O Hf Hf O O O O Hf Hf O O O O Hf Hf O O O O Hf Hf O O O O Hf Hf O O", "substrate_atoms": 36, "positions_from_the_learned_potential_A": [[4.97, 2.48, 6.59], [4.96, 4.97, 7.25], [2.48, 2.5, 7.25], [4.97, 4.98, 9.02], [2.48, 2.49, 9.02], [4.02, 1.54, 9.02], [0.94, 3.44, 9.02], [3.44, 4.02, 9.04], [1.52, 0.96, 9.02], [4.98, 0.01, 10.79], [2.48, 2.48, 10.79], [0.0, 2.49, 12.1], [2.49, 0.0, 12.1], [0.0, 0.0, 13.39], [2.49, 2.49, 13.39], [0.0, 0.0, 15.16], [2.49, 2.49, 15.16], [4.04, 1.55, 15.16], [0.94, 3.44, 15.16], [3.44, 4.04, 15.16], [1.55, 0.94, 15.16], [0.0, 0.0, 16.93], [2.49, 2.49, 16.93], [0.0, 2.49, 18.22], [2.49, 0.0, 18.22], [0.1, 4.9, 19.49], [2.4, 2.58, 19.49], [0.03, 0.04, 21.27], [2.52, 2.52, 21.27], [4.05, 1.56, 21.05], [1.0, 3.5, 21.41], [3.47, 4.07, 21.22], [1.57, 0.99, 21.25], [4.92, 0.15, 23.03], [2.66, 2.46, 23.01], [2.44, 4.96, 23.65], [3.67, 3.62, 43.81], [1.0, 1.19, 43.63], [2.4, 2.43, 42.87], [4.83, 4.84, 42.68], [3.28, 0.92, 41.99], [1.16, 3.53, 41.72], [3.65, 3.51, 41.2], [0.72, 0.9, 40.86], [2.4, 4.82, 40.26], [4.86, 2.47, 39.93], [3.13, 1.48, 39.36], [1.16, 3.82, 38.93], [3.64, 3.84, 38.63], [0.59, 1.51, 38.14], [2.4, 2.48, 37.61], [4.89, 4.79, 37.27], [3.08, 0.78, 36.75], [1.16, 3.43, 36.21], [3.65, 3.43, 36.04], [0.59, 0.79, 35.5], [2.4, 4.79, 34.98], [4.89, 2.48, 34.63], [3.08, 1.51, 34.11], [1.16, 3.84, 33.57], [3.65, 3.84, 33.41], [0.59, 1.51, 32.87], [2.4, 2.48, 32.35], [4.89, 4.79, 32.0], [3.08, 0.78, 31.48], [1.15, 3.44, 30.98], [3.65, 3.45, 30.67], [0.64, 0.82, 30.25], [2.38, 4.81, 29.7], [4.9, 2.46, 29.35], [3.22, 1.39, 28.75], [1.19, 3.76, 28.4], [3.7, 3.72, 27.87], [0.79, 1.38, 27.61], [2.37, 2.42, 26.95], [4.92, 4.83, 26.74], [3.48, 1.06, 25.99], [1.25, 3.67, 25.8]], "relaxed_positions_A": [[4.97, 2.48, 6.59], [4.96, 4.97, 7.25], [2.48, 2.5, 7.25], [4.97, 4.98, 9.02], [2.48, 2.49, 9.02], [4.02, 1.54, 9.02], [0.94, 3.44, 9.02], [3.44, 4.02, 9.04], [1.52, 0.96, 9.02], [4.98, 0.01, 10.79], [2.48, 2.48, 10.79], [0.0, 2.49, 12.1], [2.49, 0.0, 12.1], [0.0, 0.0, 13.39], [2.49, 2.49, 13.39], [0.0, 0.0, 15.16], [2.49, 2.49, 15.16], [4.04, 1.55, 15.16], [0.94, 3.44, 15.16], [3.44, 4.04, 15.16], [1.55, 0.94, 15.16], [0.0, 0.0, 16.93], [2.49, 2.49, 16.93], [0.0, 2.49, 18.22], [2.49, 0.0, 18.22], [0.11, 4.9, 19.54], [2.39, 2.59, 19.54], [0.03, 0.04, 21.3], [2.53, 2.53, 21.3], [4.05, 1.57, 21.09], [1.01, 3.51, 21.48], [3.47, 4.08, 21.28], [1.57, 0.99, 21.3], [4.92, 0.17, 23.07], [2.67, 2.46, 23.05], [2.43, 4.95, 23.61], [3.68, 3.61, 43.78], [1.01, 1.18, 43.6], [2.41, 2.42, 42.84], [4.84, 4.83, 42.65], [3.29, 0.91, 41.96], [1.17, 3.52, 41.7], [3.66, 3.5, 41.18], [0.73, 0.88, 40.83], [2.41, 4.81, 40.23], [4.87, 2.46, 39.9], [3.13, 1.47, 39.33], [1.16, 3.81, 38.9], [3.65, 3.82, 38.6], [0.59, 1.49, 38.11], [2.41, 2.47, 37.59], [4.9, 4.78, 37.24], [3.09, 0.77, 36.72], [1.17, 3.42, 36.18], [3.66, 3.42, 36.01], [0.6, 0.77, 35.47], [2.41, 4.78, 34.95], [4.9, 2.47, 34.6], [3.09, 1.49, 34.08], [1.17, 3.83, 33.55], [3.66, 3.83, 33.38], [0.59, 1.49, 32.84], [2.41, 2.47, 32.32], [4.9, 4.78, 31.97], [3.09, 0.77, 31.45], [1.16, 3.42, 30.96], [3.66, 3.44, 30.66], [0.64, 0.79, 30.22], [2.39, 4.79, 29.66], [4.9, 2.44, 29.33], [3.19, 1.41, 28.76], [1.17, 3.76, 28.39], [3.69, 3.72, 27.86], [0.77, 1.37, 27.59], [2.36, 2.42, 26.92], [4.92, 4.82, 26.71], [3.45, 1.04, 26.0], [1.25, 3.67, 25.79]], "largest_force_eV_per_A": 0.067}, "notes_on_the_results": {"warnings": ["KAlF₄'s bare levels, and so the dipole, are those of its partly filled plane, and may be far from a real surface's. So may the line-up, where the crystals hardly bond.", "HfO₂'s bare levels, and so the dipole, are those of its partly filled plane, and may be far from a real surface's. So may the line-up, where the crystals hardly bond."]}, "run_times": ["structure search with the learned potential PET-MAD and D3 (78 atoms): 249 s on 16 vCPUs (AMD EPYC).", "r²SCAN+rVV10 potentials and edges of a bulk crystal in our DFT code, 2 runs (12 atoms): 10 to 11 s each on 16 vCPUs (AMD EPYC, Intel Xeon).", "HSE06 band edges of a bulk crystal in our DFT code, 2 runs (12 atoms): 6 to 11 s each on 16 vCPUs (AMD EPYC).", "r²SCAN+rVV10 relaxation of a slab in our DFT code, 3 runs (36 to 78 atoms): 44 to 244 s each on 16 vCPUs (AMD EPYC, Intel Xeon).", "r²SCAN+rVV10 single point of a slab in our DFT code, 3 runs (36 to 78 atoms): 16 to 103 s each on 16 vCPUs (AMD EPYC, Intel Xeon)."]}